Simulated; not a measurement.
{"formula": "Li2CeBr6", "space_group": "P-31c", "property": "orbital make-up of the electronic states", "method": {"name": "r²SCAN+rVV10, with Löwdin's projections of the states", "program": "our DFT code", "known_error": "In our tests on 61 crystals, our DFT code and VASP agreed within 0.05 eV on a centre and 1 point on a share nine times in ten, but another choice of orbitals often changes a share by 10 to 60% of itself, and typically moves a centre by 0.1 eV, or by 0.3 for an early metal's d and 0.7 for a metal's p."}, "notes": ["Our DFT code projects the states on free atoms' orbitals, made orthogonal by Löwdin's method, and our own script averages over energy, so counts and shares are approximate.", "A shell's centre is the mean energy of the middle 80% of its filled states, over all its element's atoms, and its marks are the means around their 10% and 90% points. Its count includes its share of the bonds, so a formally empty shell has one too.", "Energies are from the valence-band top, and states are counted down to −12 eV, or −17 for Ce 5d and Br 4p. A shell may have gaps between its marks, so its centre is a mean and needn't be a level. Weight in a distant band can pull a mark far out, and the centre too.", "The shares of the highest filled and the lowest empty state are means over any states that are degenerate with them. Those within 0.3 eV can differ, since a flatter band nearby can outweigh that state.", "The rest of the states lies in shells that aren't named, such as most elements' outer s, or in no orbital, as between the atoms. Most metals' empty p shells aren't projected on, so their neighbours' counts and shares take in part of that weight.", "The d shell of Ce is wide enough to take in part of the neighbours' states, so its weight in the filled states can be too high.", "These states are calculated without spin–orbit coupling, which would split Br 4p and Ce 4f.", "The remaining notes are on the crystal's structure and ground state.", "r²SCAN leaves the 4f electron of trivalent Ce at the Fermi level, which can make an insulator a metal. A partly filled 4f shell has several states in r²SCAN, and a calculation can end in one that is up to 0.1 eV per atom above the lowest.", "The gap of a halide in r²SCAN+rVV10 is typically 25 to 35% too narrow, by our tests."], "caution": "The crystal's structure or ground state is in some doubt; see the notes after the results.", "values": {"filled_shells": {"Ce 5d": {"electrons_per_atom": 2.0, "centre_eV": null, "lower_mark_eV": null, "upper_mark_eV": -0.9}, "Ce 4f": {"electrons_per_atom": 1.0, "centre_eV": -0.54, "lower_mark_eV": -1.3, "upper_mark_eV": -0.2}, "Br 4p": {"electrons_per_atom": 5.4, "centre_eV": -1.1, "lower_mark_eV": -2.2, "upper_mark_eV": -0.2}}, "shares_within_0.3_eV_of_the_valence_band_top_percent": {"Br 4p": 94, "Ce 4f": 4, "Ce 5d": 1, "the rest": 1}, "shares_within_0.3_eV_of_the_conduction_band_bottom_percent": {"Ce 4f": 97, "Br 4p": 3}, "shares_of_the_highest_filled_state_percent": {"Br 4p": 85, "Ce 4f": 14, "the rest": 1}, "shares_of_the_lowest_empty_state_percent": {"Ce 4f": 100}}, "structure": {"cell": {"a": 6.841, "c": 12.547}, "sites": [["Li", "2a", 0, 0, 0.25], ["Li", "2c", "1/3", "2/3", 0.25], ["Ce", "2d", "2/3", "1/3", 0.25], ["Br", "12i", 0.005, 0.3332, 0.1267]], "relaxed_in": "r²SCAN+rVV10", "starting_structure": "a guess, made by putting other elements into another crystal's structure, and relaxing or resizing it with learned potentials"}, "ground_state": {"method": "r²SCAN+rVV10", "program": "our DFT code", "energy_above_hull_meV_per_atom": 0, "magnetic_order": "none"}, "notes_on_the_results": {"notes": ["Part of Ce 5d lies far down, among the s bands, which pull its lower mark down to −13.3 eV, and can pull its centre too, which comes out at −3.01 eV, so neither is given as a value.", "The remaining notes are on the crystal's structure and ground state.", "Its Ce comes out tetravalent, with no moment, which is doubtful in a compound without N, O, F or Cl: in our tests Ce was trivalent in all 30 such compounds that had a gap and a measured structure, though most of their formulas ask for that. So the real crystal, if it exists, may have moments on Ce, and then a narrower gap or none, whatever the method's usual error."]}, "run_times": {"this_property": ["Our DFT code, r²SCAN+rVV10 single point with density of states (18 atoms, 75 k-points, 500-point k-mesh for the density of states): 18 s on 16 vCPUs (AMD EPYC)."]}}